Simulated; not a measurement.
{"material": "Ibam Ba₂ZnAs₂(010) on Pnma SrZnO₂(101)", "family": "junctions of semiconductors and insulators", "design": {"substrate": "SrZnO2", "film": "Ba2ZnAs2", "fit": 1}, "method": "One abrupt interface between two stoichiometric slabs in vacuum, at 0 K, with the film strained to the substrate. Indices are on the axes of each space group's standard setting. Each crystal was relaxed beforehand in r²SCAN+rVV10 in VASP. The learned potential PET-MAD ranked its faces and endings, and with D3 chose the arrangement, and but for magnetic metals and some other magnets set the film's thinning and inner displacements and each slab's far face, which DFT holds as they are. r²SCAN+rVV10 in our DFT code (PAW, 480 eV, dipole correction) relaxed up to 6 Å on each side of the interface, and the same atoms of each slab alone, for up to three pairs of endings. The values are those of the pair with the highest work of separation less the cost of its two cuts, which is the potential's less what the bare slabs gain in DFT. Band edges are those of the unstrained bulk crystals in HSE06, plus any spin–orbit shift from r²SCAN in VASP, lined up by the atoms' potentials in each slab's middle, and followed to the interface along any field there.", "check_against_measurements": {"summary": "The valence offsets were compared with published measurements on 103 pairs, whatever face was measured, and the conduction offsets on 40, many of them derived from measured gaps. They were 0.91 and 0.93 eV off (root mean square). Half of the valence offsets were within 0.38 eV, but 19 missed by over 1 eV, and the worst by 3.9 eV. Sorted afterwards, those with a face that is said to be made neutral by a partly filled plane, or with a warning of a field, did no better than predicting no change, and those with a gap of over 6 eV were about 1.2 eV off. The work and the dipole are unchecked. About a fifth of the library was added after this comparison: most of its magnets, ordered alloys and semimetals, every crystal of over 24 atoms, and those with Pr, Nd or a noble gas.", "properties": {"valence offset": {"bar": "missed, with a mean error in a change of 0.92 eV, against a bar of 0.35 and 1.76 for predicting no change", "least_change_taken_as_resolved": "0.95 eV"}, "conduction offset": {"bar": "missed, with a mean error in a change of 0.70 eV, against a bar of 0.35 and 1.42 for predicting no change", "least_change_taken_as_resolved": "0.95 eV"}}}, "known_limit": "Our DFT code often warns that a k-mesh, which is shifted off Γ, lacks the crystal's symmetry. For 107 bulk crystals with that warning, the HSE06 gaps were within 0.1 eV of VASP's. Its effect on the slabs is untested.", "warnings": ["Nothing tests how far the two crystals would react in time, or whether this interface could be grown. Other faces, endings or oxygen contents can give very different values."], "substrate": {"formula": "SrZnO2", "space_group": "Pnma", "lattice_lengths_A": [5.791, 3.333, 11.318], "face": "(101)", "cells_in_the_ending": 1, "outer_planes_before_relaxing": "Zn, SrO₂ at 0.6 Å, ZnO₂ at 1.2 Å, Sr at 1.9 Å", "on_the_relaxed_bare_face": "each element's outermost atom lies at a depth of 0.0 Å for Zn, 0.4 Å for O and 0.5 Å for Sr", "hse06_gap_eV": 3.86, "r2scan_rvv10_gap_without_spin_orbit_coupling_eV": 2.74, "spin_orbit_coupling_included": true, "bare_ionisation_energy_eV": 5.33, "bare_electron_affinity_eV": 1.48}, "film": {"formula": "Ba2ZnAs2", "space_group": "Ibam", "lattice_lengths_A": [6.881, 13.437, 6.543], "face": "(010)", "cells_in_the_ending": 1, "outer_planes_before_relaxing": "Ba₂, As₂ at 0.4 Å, Zn₂ at 1.9 Å", "on_the_relaxed_bare_face": "each element's outermost atom lies at a depth of 0.0 Å for Ba, 0.5 Å for As and 1.9 Å for Zn", "note": "The lattice lengths are the unstrained crystal's, and the bare levels the strained film's.", "hse06_gap_eV": 1.12, "r2scan_rvv10_gap_without_spin_orbit_coupling_eV": 0.87, "spin_orbit_coupling_included": true, "bare_ionisation_energy_eV": 2.72, "bare_electron_affinity_eV": 1.6}, "fit": "2 cells of Ba₂ZnAs₂(010) on 2 of SrZnO₂(101), with [100] along [010], in 84.7 Å² and 208 atoms; the film is strained by −2.9% and −3.1% in the plane and +2.1% along its normal", "values": {"valence_offset_eV": 2.61, "conduction_offset_eV": -0.13, "work_of_separation_J_per_m2": 0.86, "shortest_distance_across_A": 2.57, "interface_dipole_eV": -0.01, "alignment": "between types I and II, as the two conduction edges are nearly level"}, "standard_errors": {}, "definitions": {"valence_offset_eV": "The film's valence edge less the substrate's.", "conduction_offset_eV": "The film's conduction edge less the substrate's.", "work_of_separation_J_per_m2": "The energy to part the interface into two relaxed slabs, with the film still strained.", "shortest_distance_across_A": "The shortest distance between an atom of the substrate and one of the film.", "interface_dipole_eV": "How far joining raises the film's levels against the substrate's, from where a common vacuum level puts them."}, "search": ["the learned potential PET-MAD, with D3's dispersion, relaxed 32 placings of 2 pairs of endings, and has a work of separation of 0.88 J/m² for this one", "SrZnO₂ ends, before relaxing and in one cell of its face, in Zn, SrO₂ at 0.6 Å, ZnO₂ at 1.2 Å, Sr at 1.9 Å", "Ba₂ZnAs₂ ends, before relaxing and in one cell of its face, in Ba₂, As₂ at 0.4 Å, Zn₂ at 1.9 Å"], "other_endings": ["in the same DFT with SrZnO₂ ending in Sr, ZnO₂ at 0.7 Å, SrO₂ at 1.3 Å, Zn at 1.9 Å, which ranks 0.14 J/m² behind: valence offset +2.45 eV, conduction offset −0.29 eV, dipole +0.08 eV and work of separation 0.75 J/m², with a bare ionisation energy of 5.09 eV for SrZnO₂ and As–Zn nearest across (its joined cell's furthest atom, of Ba, moved 1.30 Å; less sure, for a rearranged joined cell)"], "bonding": "shortest distance across 2.57 Å (As–Zn, the film's atom first); contacts within 1.17 times their covalent radii and 0.7 Å of both atoms' shortest: As–Zn 2.4 per nm² at 2.57–2.77 Å, Ba–O 5.9 per nm² at 2.65–3.03 Å, Ba–Zn 4.7 per nm² at 3.10–3.25 Å, As–Sr 2.4 per nm² at 3.41–3.53 Å, Ba–Sr 2.4 per nm² at 3.82–3.84 Å", "structure": {"cell_A": [[6.666, 0.0, 0.0], [0.0, 12.714, 0.0], [0.0, 0.0, 60.48]], "symbols": "Zn Sr O O O O Zn Sr Sr Zn O O O O Sr Zn Zn Sr O O O O Zn Sr Sr Zn O O O O Sr Zn Zn Sr O O O O Zn Sr Sr Zn O O O O Sr Zn Zn Sr O O O O Zn Sr Sr Zn O O O O Sr Zn Zn Sr O O O O Zn Sr Sr Zn O O O O Sr Zn Zn Sr O O O O Zn Sr Sr Zn O O O O Sr Zn Zn Sr O O O O Zn Sr Sr Zn O O O O Sr Zn Zn Sr O O O O Zn Sr Sr Zn O O O O Sr Zn Ba Ba As As Zn Zn As As Ba Ba Ba Ba As As Zn Zn As As Ba Ba Ba Ba As As Zn Zn As As Ba Ba Ba Ba As As Zn Zn As As Ba Ba Ba Ba As As Zn Zn As As Ba Ba Ba Ba As As Zn Zn As As Ba Ba Ba Ba As As Zn Zn As As Ba Ba Ba Ba As As Zn Zn As As Ba Ba", "substrate_atoms": 128, "positions_from_the_learned_potential_A": [[2.5, 7.34, 7.18], [2.5, 0.73, 7.71], [2.5, 5.58, 7.74], [0.83, 8.26, 7.56], [0.83, 11.75, 8.08], [0.83, 2.61, 8.06], [2.5, 3.74, 8.15], [2.5, 9.91, 8.71], [0.83, 6.05, 9.52], [0.83, 12.22, 10.04], [2.5, 0.56, 10.23], [2.5, 4.25, 10.21], [2.5, 7.74, 10.56], [0.83, 10.41, 10.7], [0.83, 2.43, 10.8], [0.83, 8.5, 11.29], [2.5, 4.74, 12.08], [2.5, 10.81, 12.61], [2.5, 2.81, 12.69], [0.83, 5.5, 12.83], [0.83, 8.9, 13.21], [0.83, 12.67, 13.25], [2.5, 1.01, 13.43], [2.5, 7.11, 13.97], [0.83, 3.44, 14.59], [0.83, 9.54, 15.13], [2.5, 10.59, 15.31], [2.5, 1.65, 15.35], [2.5, 5.05, 15.72], [0.83, 7.74, 15.86], [0.83, 12.45, 15.95], [0.83, 5.81, 16.47], [2.5, 2.11, 17.24], [2.5, 8.18, 17.76], [2.5, 0.17, 17.85], [0.83, 2.86, 17.99], [0.83, 6.27, 18.36], [0.83, 10.03, 18.4], [2.5, 11.09, 18.58], [2.5, 4.47, 19.12], [0.83, 0.81, 19.74], [0.83, 6.9, 20.28], [2.5, 7.95, 20.46], [2.5, 11.72, 20.5], [2.5, 2.41, 20.88], [0.83, 5.1, 21.02], [0.83, 9.81, 21.1], [0.82, 3.17, 21.61], [2.52, 12.16, 22.4], [2.51, 5.52, 22.89], [2.51, 10.25, 23.03], [0.82, 0.19, 23.15], [0.79, 3.64, 23.49], [0.87, 7.4, 23.49], [2.53, 8.47, 23.73], [2.49, 1.85, 24.18], [0.82, 10.86, 24.81], [0.74, 4.22, 25.36], [2.48, 5.25, 25.64], [2.49, 9.04, 25.74], [2.49, 12.36, 25.88], [0.89, 2.43, 26.1], [0.89, 7.18, 25.98], [1.02, 0.62, 26.76], [5.83, 7.34, 7.18], [5.83, 0.73, 7.71], [5.83, 5.58, 7.74], [4.17, 8.26, 7.56], [4.17, 11.75, 8.08], [4.17, 2.61, 8.06], [5.83, 3.74, 8.15], [5.83, 9.91, 8.71], [4.17, 6.05, 9.52], [4.17, 12.22, 10.04], [5.83, 0.56, 10.23], [5.83, 4.25, 10.21], [5.83, 7.74, 10.56], [4.16, 10.41, 10.7], [4.17, 2.43, 10.8], [4.17, 8.5, 11.29], [5.83, 4.74, 12.08], [5.83, 10.81, 12.61], [5.83, 2.81, 12.69], [4.17, 5.5, 12.83], [4.17, 8.9, 13.21], [4.17, 12.67, 13.25], [5.83, 1.01, 13.43], [5.83, 7.11, 13.97], [4.17, 3.44, 14.59], [4.17, 9.54, 15.13], [5.83, 10.59, 15.31], [5.83, 1.65, 15.35], [5.83, 5.05, 15.72], [4.17, 7.74, 15.86], [4.17, 12.45, 15.95], [4.17, 5.81, 16.47], [5.83, 2.11, 17.24], [5.83, 8.18, 17.76], [5.83, 0.17, 17.85], [4.17, 2.86, 17.99], [4.17, 6.27, 18.36], [4.17, 10.03, 18.4], [5.83, 11.09, 18.58], [5.83, 4.47, 19.12], [4.17, 0.81, 19.74], [4.17, 6.9, 20.28], [5.83, 7.95, 20.46], [5.83, 11.72, 20.5], [5.83, 2.41, 20.88], [4.17, 5.1, 21.02], [4.17, 9.81, 21.1], [4.18, 3.17, 21.63], [5.82, 12.19, 22.38], [5.83, 5.54, 22.86], [5.82, 10.25, 23.01], [4.18, 0.21, 23.16], [4.2, 3.65, 23.51], [4.16, 7.39, 23.55], [5.83, 8.45, 23.72], [5.8, 1.78, 24.38], [4.24, 10.84, 25.02], [4.22, 4.23, 25.44], [5.83, 5.38, 25.63], [5.89, 8.93, 25.66], [5.84, 12.59, 26.37], [4.0, 2.42, 26.08], [4.17, 7.31, 26.16], [3.97, 0.65, 26.87], [2.29, 0.45, 53.3], [5.09, 3.63, 53.3], [1.73, 3.62, 52.79], [5.65, 6.8, 52.79], [0.36, 2.04, 51.33], [0.36, 5.22, 51.33], [5.66, 3.62, 49.92], [1.71, 0.44, 49.91], [4.99, 6.81, 49.41], [2.39, 3.62, 49.42], [5.72, 3.63, 46.48], [1.66, 0.44, 46.48], [5.03, 6.82, 46.02], [2.35, 3.61, 46.02], [3.69, 5.21, 44.55], [3.69, 2.04, 44.54], [2.35, 0.43, 43.07], [5.03, 3.64, 43.06], [1.66, 3.62, 42.61], [5.72, 6.81, 42.61], [2.39, 0.45, 39.62], [5.0, 3.62, 39.62], [1.7, 3.64, 39.16], [5.69, 6.79, 39.16], [0.36, 2.03, 37.69], [0.36, 5.21, 37.68], [5.68, 3.61, 36.21], [1.69, 0.46, 36.2], [4.99, 6.8, 35.75], [2.39, 3.63, 35.75], [5.62, 3.63, 32.8], [1.64, 0.45, 32.86], [4.87, 6.82, 32.4], [2.2, 3.63, 32.29], [3.52, 5.13, 30.77], [3.55, 2.17, 30.78], [2.57, 0.51, 29.02], [5.18, 3.64, 29.6], [2.34, 3.61, 27.99], [5.97, 6.7, 29.47], [2.29, 6.8, 53.3], [5.09, 9.98, 53.3], [1.73, 9.98, 52.79], [5.65, 0.45, 52.79], [0.36, 8.39, 51.33], [0.36, 11.57, 51.33], [5.66, 9.98, 49.92], [1.71, 6.8, 49.91], [4.99, 0.45, 49.41], [2.39, 9.98, 49.42], [5.72, 9.98, 46.48], [1.66, 6.8, 46.48], [5.03, 0.46, 46.02], [2.35, 9.97, 46.02], [3.69, 11.57, 44.55], [3.69, 8.39, 44.54], [2.35, 6.79, 43.07], [5.03, 10.0, 43.06], [1.66, 9.98, 42.61], [5.72, 0.45, 42.61], [2.39, 6.8, 39.62], [5.0, 9.98, 39.62], [1.7, 9.99, 39.16], [5.69, 0.43, 39.16], [0.36, 8.39, 37.69], [0.36, 11.57, 37.68], [5.68, 9.96, 36.21], [1.69, 6.82, 36.2], [4.99, 0.44, 35.75], [2.39, 9.99, 35.75], [5.61, 9.98, 32.72], [1.65, 6.83, 32.86], [4.85, 0.42, 32.35], [2.16, 10.0, 32.14], [3.6, 11.47, 30.72], [3.55, 8.47, 30.7], [2.53, 6.82, 29.09], [5.09, 9.95, 29.36], [1.94, 10.05, 28.22], [5.95, 0.48, 29.33]], "relaxed_positions_A": [[2.5, 7.34, 7.18], [2.5, 0.73, 7.71], [2.5, 5.58, 7.74], [0.83, 8.26, 7.56], [0.83, 11.75, 8.08], [0.83, 2.61, 8.06], [2.5, 3.74, 8.15], [2.5, 9.91, 8.71], [0.83, 6.05, 9.52], [0.83, 12.22, 10.04], [2.5, 0.56, 10.23], [2.5, 4.25, 10.21], [2.5, 7.74, 10.56], [0.83, 10.41, 10.7], [0.83, 2.43, 10.8], [0.83, 8.5, 11.29], [2.5, 4.74, 12.08], [2.5, 10.81, 12.61], [2.5, 2.81, 12.69], [0.83, 5.5, 12.83], [0.83, 8.9, 13.21], [0.83, 12.67, 13.25], [2.5, 1.01, 13.43], [2.5, 7.11, 13.97], [0.83, 3.44, 14.59], [0.83, 9.54, 15.13], [2.5, 10.59, 15.31], [2.5, 1.65, 15.35], [2.5, 5.05, 15.72], [0.83, 7.74, 15.86], [0.83, 12.45, 15.95], [0.83, 5.81, 16.47], [2.5, 2.11, 17.24], [2.5, 8.18, 17.76], [2.5, 0.17, 17.85], [0.83, 2.86, 17.99], [0.83, 6.27, 18.36], [0.83, 10.03, 18.4], [2.5, 11.09, 18.58], [2.5, 4.47, 19.12], [0.83, 0.81, 19.74], [0.83, 6.9, 20.28], [2.5, 7.95, 20.46], [2.5, 11.72, 20.5], [2.5, 2.41, 20.88], [0.83, 5.1, 21.02], [0.83, 9.81, 21.1], [0.82, 3.17, 21.62], [2.51, 12.16, 22.41], [2.51, 5.52, 22.9], [2.5, 10.25, 23.02], [0.81, 0.19, 23.14], [0.79, 3.64, 23.49], [0.86, 7.39, 23.5], [2.52, 8.47, 23.74], [2.48, 1.85, 24.18], [0.81, 10.86, 24.83], [0.74, 4.23, 25.37], [2.48, 5.26, 25.63], [2.48, 9.05, 25.75], [2.48, 12.37, 25.87], [0.89, 2.43, 26.09], [0.88, 7.19, 25.99], [1.01, 0.63, 26.74], [5.83, 7.34, 7.18], [5.83, 0.73, 7.71], [5.83, 5.58, 7.74], [4.17, 8.26, 7.56], [4.17, 11.75, 8.08], [4.17, 2.61, 8.06], [5.83, 3.74, 8.15], [5.83, 9.91, 8.71], [4.17, 6.05, 9.52], [4.17, 12.22, 10.04], [5.83, 0.56, 10.23], [5.83, 4.25, 10.21], [5.83, 7.74, 10.56], [4.16, 10.41, 10.7], [4.17, 2.43, 10.8], [4.17, 8.5, 11.29], [5.83, 4.74, 12.08], [5.83, 10.81, 12.61], [5.83, 2.81, 12.69], [4.17, 5.5, 12.83], [4.17, 8.9, 13.21], [4.17, 12.67, 13.25], [5.83, 1.01, 13.43], [5.83, 7.11, 13.97], [4.17, 3.44, 14.59], [4.17, 9.54, 15.13], [5.83, 10.59, 15.31], [5.83, 1.65, 15.35], [5.83, 5.05, 15.72], [4.17, 7.74, 15.86], [4.17, 12.45, 15.95], [4.17, 5.81, 16.47], [5.83, 2.11, 17.24], [5.83, 8.18, 17.76], [5.83, 0.17, 17.85], [4.17, 2.86, 17.99], [4.17, 6.27, 18.36], [4.17, 10.03, 18.4], [5.83, 11.09, 18.58], [5.83, 4.47, 19.12], [4.17, 0.81, 19.74], [4.17, 6.9, 20.28], [5.83, 7.95, 20.46], [5.83, 11.72, 20.5], [5.83, 2.41, 20.88], [4.17, 5.1, 21.02], [4.17, 9.81, 21.1], [4.18, 3.16, 21.63], [5.82, 12.19, 22.38], [5.82, 5.54, 22.88], [5.82, 10.24, 23.0], [4.17, 0.2, 23.16], [4.19, 3.65, 23.51], [4.15, 7.39, 23.54], [5.83, 8.45, 23.73], [5.79, 1.78, 24.39], [4.23, 10.85, 25.02], [4.22, 4.23, 25.45], [5.82, 5.4, 25.61], [5.89, 8.93, 25.65], [5.83, 12.61, 26.33], [3.98, 2.42, 26.07], [4.16, 7.29, 26.14], [3.94, 0.66, 26.88], [2.29, 0.46, 53.33], [5.1, 3.64, 53.33], [1.74, 3.63, 52.82], [5.65, 6.81, 52.82], [0.37, 2.05, 51.36], [0.36, 5.23, 51.36], [5.67, 3.63, 49.94], [1.72, 0.45, 49.94], [4.99, 6.82, 49.44], [2.4, 3.63, 49.44], [5.73, 3.64, 46.51], [1.67, 0.45, 46.5], [5.04, 6.83, 46.05], [2.36, 3.62, 46.05], [3.7, 5.22, 44.58], [3.7, 2.05, 44.57], [2.36, 0.44, 43.1], [5.03, 3.65, 43.09], [1.67, 3.63, 42.64], [5.73, 6.82, 42.64], [2.4, 0.46, 39.65], [5.0, 3.63, 39.64], [1.71, 3.65, 39.19], [5.69, 6.8, 39.19], [0.37, 2.04, 37.72], [0.37, 5.22, 37.71], [5.69, 3.62, 36.24], [1.7, 0.47, 36.23], [5.0, 6.81, 35.78], [2.39, 3.64, 35.78], [5.65, 3.64, 32.78], [1.67, 0.45, 32.85], [4.93, 6.83, 32.41], [2.24, 3.63, 32.32], [3.53, 5.12, 30.76], [3.58, 2.16, 30.79], [2.56, 0.49, 29.03], [5.19, 3.64, 29.56], [2.3, 3.6, 28.0], [5.96, 6.71, 29.46], [2.29, 6.81, 53.33], [5.1, 9.99, 53.33], [1.74, 9.99, 52.82], [5.65, 0.46, 52.82], [0.37, 8.4, 51.36], [0.36, 11.58, 51.36], [5.67, 9.99, 49.94], [1.72, 6.81, 49.94], [4.99, 0.46, 49.44], [2.4, 9.99, 49.44], [5.73, 9.99, 46.51], [1.67, 6.81, 46.5], [5.04, 0.47, 46.05], [2.36, 9.98, 46.05], [3.7, 11.58, 44.58], [3.7, 8.4, 44.57], [2.36, 6.8, 43.1], [5.03, 10.01, 43.09], [1.67, 9.99, 42.64], [5.73, 0.46, 42.64], [2.4, 6.82, 39.65], [5.0, 9.99, 39.64], [1.71, 10.0, 39.19], [5.69, 0.44, 39.19], [0.37, 8.4, 37.72], [0.37, 11.58, 37.71], [5.69, 9.97, 36.24], [1.7, 6.83, 36.23], [5.0, 0.45, 35.78], [2.39, 10.0, 35.78], [5.65, 9.98, 32.73], [1.69, 6.83, 32.85], [4.91, 0.44, 32.35], [2.21, 10.01, 32.19], [3.63, 11.48, 30.75], [3.58, 8.46, 30.71], [2.53, 6.82, 29.1], [5.12, 9.96, 29.38], [1.96, 10.04, 28.25], [5.93, 0.48, 29.3]], "largest_force_eV_per_A": 0.064}, "run_times": ["structure search with the learned potential PET-MAD and D3 (208 atoms): 365 s on 16 vCPUs (Intel Xeon).", "r²SCAN+rVV10 potentials and edges of a bulk crystal in our DFT code, 2 runs (10 to 16 atoms): 10 to 11 s each on 16 vCPUs (AMD EPYC, Intel Xeon).", "HSE06 band edges of a bulk crystal in our DFT code, 2 runs (10 to 16 atoms): 8 to 13 s each on 16 vCPUs (AMD EPYC).", "r²SCAN+rVV10 relaxation of a slab in our DFT code, 6 runs (80 to 208 atoms): 139 to 3,832 s each on 16 vCPUs (AMD EPYC, Intel Xeon).", "r²SCAN+rVV10 single point of a slab in our DFT code, 5 runs (80 to 208 atoms): 117 to 800 s each on 16 vCPUs (Intel Xeon)."]}